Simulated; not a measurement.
{"reaction": "Nb(CH3O)F4 + CH3OH → Nb(CH3O)2F3 + HF", "what": "Protolysis in the gas: the CH3O of CH3OH takes the place of F on Nb, and that leaves with its H.", "about": "One reaction of two uncharged molecules in the gas. The first is a precursor for atomic layer or chemical vapour deposition, a fragment of one or the product of its earlier exchanges, and the other a co-reactant, etchant, by-product or radical that it may meet. Such reactions run where doses overlap, and are only analogues of those on a surface. The reaction was listed by rule, so the same pair may react faster in another way, and its molecules may never have been made. Each is taken as a monomer, though some, such as BH3 and many of Al's, dimerise. Formulas show which atoms are joined, and no multiple bonds.", "method": {"program": "PySCF 2.15.1, in Gaussian basis sets with density fitting. Elements beyond Kr have scalar-relativistic core potentials, and lighter ones no relativity.", "search": "The learned potential OrbMol-v2 searched each molecule's shapes, conformers and spins. It sought the path from random guesses with the bonds half made, and by drawing the free molecules together, and followed each saddle down on both sides. Isomers of one complex are taken to interconvert freely.", "structures": "The lowest few forms of each molecule and the lowest path's saddles were relaxed in ωB97X-D3(BJ), in def2-TZVP with def2-SVP on C and H. So were that path's intermediates, and the reactants' complex and the deepest one where the potential binds them by over 34 kJ/mol, in one whole spin. That functional also gave the harmonic vibrations (by finite differences), the dipoles, the Mayer bond orders and the Hirshfeld charges, whose free atoms are spherical, spin-restricted Hartree–Fock ones.", "energies": "Single points on those structures in def2-TZVPD, with no counterpoise correction. ωB97M-V is the main method, and each molecule has the spin that is lowest in it. Open shells are unrestricted, and so is a singlet saddle, pair's complex or molecule with a partly filled d shell, where ωB97X-D3(BJ) finds that lower. Those states were tested for stability only in that functional, from which the others start. The d⁰ molecules of Cr, Ru and Os were tested too, unless a doubt says otherwise, but are taken as open shells only where all four functionals prefer that by 8 kJ/mol or more, since exact exchange favours it. Other singlet molecules are restricted and untested. r²SCAN has no exact exchange, and usually puts barriers too low. Spin–orbit coupling is left out, but for the levels of free O, OH and halogen atoms, which are from separate first-order PBE0 runs in our DFT code.", "CCSD(T)": "On restricted Hartree–Fock orbitals with a frozen core, in def2-TZVPP, plus MP2's change on going to def2-QZVPP. It isn't extrapolated to a complete basis. Transition metals' outer s and p shells, and the d shells of Ga to Br and In to I, are correlated in these valence bases with no counterpoise correction, which overbinds their saddles and complexes (by up to 26 kJ/mol, or 39%, in a few tests in MP2).", "thermal_terms": "Ideal gases at 1 bar, of rigid rotors with unscaled harmonic vibrations, each in one conformer. The entropy of modes under about 100 cm⁻¹ is damped by Grimme's formula. All the methods share these terms.", "rates": "Transition-state theory from the free reactants over each saddle, with Eckart's tunnelling. That is in series with their meeting, as hard spheres 5 Å across, and with the products' parting, by detailed balance with such a meeting (or for a single product, with its falling apart at kT/h). They're forward rates, in the limit of high pressure, with any complex in a steady state. An error of 10 kJ/mol changes one eightfold at 300 °C. The shared entropies' error can be tenfold too, and isn't in the spread."}, "known_errors": ["Against measurements on small molecules, ωB97M-V missed three of our five marks. Its reaction enthalpies are off by 7 kJ/mol on average (8%) in 27 cases with no transition metal, which passed, and by 20 (24%) in 14 with one, which missed. Its 16 rates of abstraction are off threefold on average, which passed. Its 12 other rates are off twentyfold, and their changes between like cases by 106%, which missed. The worst are its only two of transition metals: Ti(NMe2)4 with NH3 is ten million times too slow, for no known reason, and Fe(CO)4 with H2, which changes spin, 20,000 times too fast. Its 20 activation energies are off by 7 kJ/mol (42%), which missed. In that order CCSD(T), which lacks that Ti case, is off by 6%, 16%, elevenfold, eightfold and 21%. Four more cases have no calculated rate. Nearly all the rates are of silanes and germanes, and none is of Mo, W, Ru, Rh or Ir, nor of an exchange between centres, a silylation, an addition to an oxo or a transfer of O.", "In 47 random cases with a rate, most of them small, a separate search from other random starts gave one over ten times higher in 1 (2%), by 300,000 times, and over ten times lower in 2.", "DFT refines only the potential's lowest saddle for a stage, unless that fails. "], "molecules": {"Nb(CH3O)F4": {"spin": "singlet", "reacting_bonds": ["Nb–F 1.89 Å, order 0.88"], "charges_e": ["Nb +1.10"], "dipole_D": 3.66, "symmetry_number": 1}, "CH3OH": {"spin": "singlet", "reacting_bonds": ["H–O 0.96 Å, order 0.98"], "dipole_D": 1.78, "symmetry_number": 1}, "Nb(CH3O)2F3": {"spin": "singlet", "reacting_bonds": ["Nb–O 1.85 Å, order 1.03"], "charges_e": ["Nb +1.06"], "dipole_D": 4.03, "symmetry_number": 1}, "HF": {"spin": "singlet", "reacting_bonds": ["H–F 0.93 Å, order 0.97"], "dipole_D": 1.9, "symmetry_number": 1}}, "reaction_enthalpy_at_298_K_kJ_mol": {"ωB97M-V": 15.8, "PW6B95-D3(BJ)": 13.1, "PBE0-D3(BJ)": 13.9, "r²SCAN-D4": 18.2, "CCSD(T)": 6.9, "range": "11.3 kJ/mol, 83% of their mean size", "signs": "agree"}, "of_which_zero_point_kJ_mol": -5.7, "reaction_entropy_at_298_K_J_mol_K": -22.9, "ωB97M-V_reaction_free_energy_at_1_bar_kJ_mol": {"100 °C": 24.5, "200 °C": 27.0, "300 °C": 29.3, "400 °C": 31.6}, "paths": [{"whole_spin": "singlet", "tries": 176, "path": "The lowest found. A lower one may exist.", "stages": [{"saddle_between": "the reactants' complex and the products' complex, by descents on the potential, whose saddle is like this one", "imaginary_mode_cm-1": "332i", "enthalpy_over_the_free_reactants_at_298_K_kJ_mol": {"ωB97M-V": -4.9, "PW6B95-D3(BJ)": -0.4, "PBE0-D3(BJ)": -4.7, "r²SCAN-D4": -13.3, "CCSD(T)": -12.0, "range": "12.9 kJ/mol, of values near zero", "signs": "too near zero to tell"}, "of_which_zero_point_kJ_mol": -2.1, "entropy_at_298_K_J_mol_K": -172.8, "parting": ["Nb–F 2.25 Å, order 0.38", "H–O 1.33 Å, order 0.32"], "forming": ["Nb–O 2.03 Å, order 0.68", "H–F 1.07 Å, order 0.62"], "charge_on_the_first_reactants_atoms_e": -0.03, "structure_Å": "Nb 0.00 0.00 0.00; C -0.07 -0.16 -3.08; H 0.33 -1.19 -3.03; H 0.65 0.49 -3.61; H -1.03 -0.15 -3.62; O -0.26 0.34 -1.77; F 0.66 -1.73 -0.42; F -0.08 -0.74 2.12; F 1.72 0.57 0.41; F -0.78 1.56 0.67; C -2.25 -2.14 -0.05; H -2.57 -1.90 -1.07; H -1.51 -2.96 -0.08; H -3.12 -2.46 0.54; O -1.69 -0.98 0.56; H -1.00 -1.05 1.69"}], "lowest_complexes_found": [{"what": "the reactants' complex", "enthalpy_over_the_free_reactants_at_298_K_kJ_mol": {"ωB97M-V": -90.3, "PW6B95-D3(BJ)": -86.4, "PBE0-D3(BJ)": -82.6, "r²SCAN-D4": -88.6, "range": "7.7 kJ/mol, 9% of their mean size", "signs": "agree"}, "entropy_at_298_K_J_mol_K": -153.7, "parting": ["Nb–F 1.90 Å, order 0.84", "H–O 0.97 Å, order 0.93"], "forming": ["Nb–O 2.28 Å, order 0.32", "H–F 2.30 Å, order 0.00"], "charge_on_the_first_reactants_atoms_e": -0.21}]}], "rates": {"°C": [100, 200, 300, 400], "log10_rate_constant_cm3_per_molecule_and_s": {"ωB97M-V": [-14.8, -14.8, -14.7, -14.7], "PW6B95-D3(BJ)": [-15.4, -15.3, -15.1, -15.0], "PBE0-D3(BJ)": [-14.8, -14.8, -14.8, -14.7], "r²SCAN-D4": [-13.7, -13.9, -14.0, -14.0], "CCSD(T)": [-13.8, -14.0, -14.1, -14.1], "range": [1.7, 1.4, 1.1, 1.0]}, "ωB97M-V_log10_chance_per_collision": [-5.4, -5.5, -5.5, -5.4], "ωB97M-V_limited_at_300_°C_by": "a saddle", "ωB97M-V_tunnelling_factor_at_the_highest_saddle": [1.0, 1.0, 1.0, 1.0]}, "doubts": ["Some of these results are doubtful; see the notes after them."], "notes_on_the_results": {"doubts": ["Its highest saddle lies below the free reactants in electronic energy, where transition-state theory overstates the rate. No barrier was sought on the way into the complex before it."]}, "run_times": ["search over shapes, conformers and spins, with the learned potential OrbMol-v2, 4 runs (2 to 14 atoms): 12 to 63 s each on 4 vCPUs (AMD EPYC).", "ωB97X-D3(BJ) relaxations and vibrations, and single points in four functionals, in PySCF, 2 runs (10 to 14 atoms): 656 to 2,014 s each on 8 vCPUs (AMD EPYC).", "ωB97X-D3(BJ) relaxations and vibrations, and single points in four functionals, in PySCF, 2 runs (2 to 6 atoms): 10 to 31 s each on 4 vCPUs (AMD EPYC).", "search for a reaction's path, with the learned potential OrbMol-v2, 2 runs (16 atoms): 273 to 424 s each on 16 vCPUs (AMD EPYC, Intel Xeon).", "ωB97X-D3(BJ) saddle search and vibrations, and single points in four functionals, in PySCF (16 atoms): 2,030 s on 8 vCPUs (AMD EPYC).", "ωB97X-D3(BJ) relaxation of a complex, its vibrations, and single points in four functionals, in PySCF (16 atoms): 2,014 s on 8 vCPUs (AMD EPYC).", "CCSD(T) in a triple-zeta basis, and MP2 in that and a quadruple-zeta one, in PySCF, 2 runs (14 to 16 atoms): 2,562 to 4,488 s each on 32 vCPUs (Intel Xeon).", "CCSD(T) in a triple-zeta basis, and MP2 in that and a quadruple-zeta one, in PySCF (10 atoms): 1,607 s on 16 vCPUs (AMD EPYC).", "CCSD(T) in a triple-zeta basis, and MP2 in that and a quadruple-zeta one, in PySCF, 2 runs (2 to 6 atoms): 4 to 21 s each on 4 vCPUs (AMD EPYC)."]}